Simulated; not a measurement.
{"formula": "Y10Ge3As3", "space_group": "P-62m", "property": "plasma frequency and Fermi velocity", "method": {"name": "r²SCAN", "program": "The DFT code and BoltzTraP2 26.3.1", "known_error": "In our tests on 28 metals, its plasma frequencies missed the measured ones by 13% in the median and were mostly too high, most of all in the magnets Fe and FeSn, at 1.7 and 2.6 times the measured."}, "notes": ["BoltzTraP2 interpolated the bands from 780 irreducible k-points. The sums over the Fermi surface are at 300 K, without spin–orbit coupling. The plasma frequency is Drude's, unscreened. All electrons are taken to have one mean free path λ, which isn't calculated. Correlations that make electrons heavier are left out."], "values": {"plasma_frequency_eV": 2.06, "rms_fermi_velocity_1e5_m_per_s": 2.71, "resistivity_times_mean_free_path_1e-16_ohm_m2": 33.5, "lowest_plasma_frequency_eV": 1.93, "highest_plasma_frequency_eV": 2.28, "resistivity_times_mean_free_path_along_best_axis_1e-16_ohm_m2": 29.3, "resistivity_times_mean_free_path_along_worst_axis_1e-16_ohm_m2": 36.2}, "structure": {"cell": {"a": 8.493, "c": 6.296}, "sites": [["Y", "3f", 0.2459, 0, 0], ["Y", "3g", 0.7535, 0, 0.5], ["Y", "4h", "1/3", "2/3", 0.2506], ["Ge", "3f", 0.6101, 0, 0], ["As", "3g", 0.3874, 0, 0.5]], "relaxed_in": "r²SCAN", "starting_structure": "a guess, made by putting other elements into a structure that a learned potential had relaxed, and scaling its cell"}, "ground_state": {"method": "r²SCAN", "program": "dft", "energy_above_hull_meV_per_atom": 49, "magnetic_order": "none"}, "notes_on_the_results": {"notes": ["The plasma frequency is 1.93 eV in the ab plane and 2.28 along c, with a root mean square of 2.06. On their own k-mesh, these sums have 0.54 states per eV and atom at the Fermi level.", "The resistivity times λ is 36.2 × 10⁻¹⁶ Ω m² in the ab plane and 29.3 along c, with a harmonic mean of 33.5."]}, "run_times": {"this_property": ["r²SCAN single point with band energies, 9 runs (16 atoms, 175 k-points): from 10 s (bands at 35 k-points) to 1.8 min (bands at 320 k-points) on 16 vCPUs, summing to 8.9 min.", "BoltzTraP2, band interpolation and Boltzmann transport, 5 runs (16 atoms, 7 bands): from 3 s (35 irreducible k-points) to 8 s (780 irreducible k-points) on 4 vCPUs (AMD EPYC), summing to 22 s.", "Together these used 2.4 vCPU-hours."]}}